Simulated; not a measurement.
{"material": "Pa-3 PdSb₂(100) on Pnnm FeSe₂(010)", "family": "metals on semiconductors and insulators", "design": {"substrate": "FeSe2", "film": "PdSb2", "fit": 1}, "method": "One abrupt interface between two stoichiometric slabs in vacuum, at 0 K, with the film strained to the substrate. Indices are on the axes of each space group's standard setting. Each crystal was relaxed beforehand in r²SCAN+rVV10 in VASP. The learned potential PET-MAD ranked its faces and endings, and with D3 chose the arrangement, and but for magnetic metals and some other magnets set the film's thinning and inner displacements and each slab's far face, which DFT holds as they are. r²SCAN+rVV10 in our DFT code (PAW, 480 eV, dipole correction) relaxed up to 6 Å on each side of the interface, and the same atoms of each slab alone, for up to three pairs of endings. The values are those of the pair with the highest work of separation less the cost of its two cuts, which is the potential's less what the bare slabs gain in DFT. Band edges are those of the unstrained bulk crystals in HSE06, plus any spin–orbit shift, lined up by the atoms' potentials in each slab's middle, and followed to the interface along any field there. The spin–orbit shifts of FeSe₂ are from r²SCAN in VASP.", "check_against_measurements": {"summary": "The barriers were compared with published measurements on 249 pairs, whatever face was measured and with a pair's two barriers related by its measured gap, and were 0.45 eV off for electrons and 0.53 for holes (root mean square), with the largest misses on wide gaps. Their differences between two substrates under one metal beat predicting none, though for electrons only narrowly without the gaps of over 5 eV, but those between two metals on one substrate didn't: they were 0.44 eV off against 0.38, though 70% of those measured at 0.2 eV or more had the right sign. The works were compared with those of 62 pairs, mostly from liquid drops on ceramics or glass and then raised by 28% (the median by which the solid metals' calculated surface energies exceed their liquids' measured surface tensions), and were 0.76 J/m² too high on average, most of all on nitrides, SiC and diamond, and their differences were worse than predicting none (1.04 against 0.54 J/m²). The dipole is unchecked. Where two metals' barriers were calculated to differ by 0.65 eV or more, the measured difference was typically a third of that, so a ranking of metals is the calculation's, and may not hold in real contacts. The 25 electron barriers that were calculated at 0.6 eV or less, with 1.5 eV or more for holes, were 0.5 eV too low on average. About a fifth of the library was added after this comparison: most of its magnets, ordered alloys and semimetals, every crystal of over 24 atoms, and those with Pr, Nd or a noble gas. Eleven electron barriers with those metals, seven of them Cr's, were then 0.77 eV off, or 0.43 without Cr on BN, which was 2.2 eV too low. Three more were stopped unfinished.", "properties": {"electron barrier": {"bar": "missed, with an error in a change of substrate of 0.63 eV, against a bar of 0.40 and 1.31 for predicting no change", "least_change_taken_as_resolved": "0.65 eV"}, "hole barrier": {"bar": "missed, with an error in a change of substrate of 0.80 eV, against a bar of 0.40 and 1.71 for predicting no change", "least_change_taken_as_resolved": "0.8 eV"}}, "failed": {"a barrier's change between two metals on one substrate": "an error of 0.44 eV, against a bar of 0.40 and 0.38 for predicting no change", "work of separation": "an error in a change of 1.04 J/m², against a bar of 0.45 and 0.54 for predicting no change"}}, "known_limit": "Against measurements of liquid metals on crystals with a gap, this method's works of separation did worse than predicting no change. They are those of ideal, clean faces, and can be many times the measured ones, above all on diamond, SiC and nitrides.", "warnings": ["Nothing tests how far the two crystals would react in time, or whether this interface could be grown. Other faces, endings or oxygen contents can give very different values."], "caution": "Some of these results are doubtful; see the notes after them.", "substrate": {"formula": "FeSe2", "space_group": "Pnnm", "lattice_lengths_A": [4.77, 5.745, 3.572], "face": "(010)", "cells_in_the_ending": 1, "outer_planes_before_relaxing": "Se, Fe at 0.8 Å, Se at 1.5 Å, Se at 2.9 Å", "on_the_relaxed_bare_face": "each element's outermost atom lies at a depth of 0.0 Å for Se and 0.9 Å for Fe", "hse06_gap_eV": 1.55, "r2scan_rvv10_gap_without_spin_orbit_coupling_eV": 0.79, "spin_orbit_coupling_included": true, "bare_ionisation_energy_eV": 5.53, "bare_electron_affinity_eV": 3.98}, "film": {"formula": "PdSb2", "space_group": "Pa-3", "lattice_lengths_A": [6.495, 6.495, 6.495], "face": "(100)", "cells_in_the_ending": 1, "outer_planes_before_relaxing": "Sb₂, Pd₂ at 0.8 Å, Sb₂ at 1.6 Å", "on_the_relaxed_bare_face": "each element's outermost atom lies at a depth of 0.0 Å for Sb and 0.8 Å for Pd", "note": "The lattice lengths are the unstrained crystal's, and the bare levels the strained film's.", "bare_work_function_eV": 4.59}, "fit": "3 cells of PdSb₂(100) on 8 of FeSe₂(010), with [011] along [100], in 136.3 Å² and 264 atoms; the film is strained by +3.9% and +3.7% in the plane and −3.3% along its normal", "values": {"electron_barrier_eV": 0.99, "hole_barrier_eV": 0.56, "work_of_separation_J_per_m2": 0.97, "shortest_distance_across_A": 2.53, "interface_dipole_eV": -0.38}, "standard_errors": {}, "definitions": {"electron_barrier_eV": "The substrate's conduction edge less the Fermi level.", "hole_barrier_eV": "The Fermi level less the substrate's valence edge.", "work_of_separation_J_per_m2": "The energy to part the interface into two relaxed slabs, with the film still strained.", "shortest_distance_across_A": "The shortest distance between an atom of the substrate and one of the film.", "interface_dipole_eV": "How far joining raises the film's levels against the substrate's, from where a common vacuum level puts them."}, "search": ["the learned potential PET-MAD, with D3's dispersion, relaxed 32 placings, and has a work of separation of 1.01 J/m² for this one", "FeSe₂ ends, before relaxing and in one cell of its face, in Se, Fe at 0.8 Å, Se at 1.5 Å, Se at 2.9 Å", "PdSb₂ ends, before relaxing and in one cell of its face, in Sb₂, Pd₂ at 0.8 Å, Sb₂ at 1.6 Å"], "other_endings": [], "bonding": "shortest distance across 2.53 Å (Pd–Se, the film's atom first); contacts within 1.17 times their covalent radii and 0.7 Å of both atoms' shortest: Pd–Se 4.4 per nm² at 2.53–2.81 Å, Sb–Fe 2.9 per nm² at 2.56–2.63 Å, Sb–Se 3.7 per nm² at 2.77–2.97 Å", "structure": {"cell_A": [[0.0, 9.541, 0.0], [-14.287, -4.77, 0.0], [0.0, 0.0, 48.0]], "symbols": "Se Fe Se Se Fe Se Se Fe Se Se Fe Se Se Fe Se Se Fe Se Se Fe Se Se Fe Se Se Fe Se Se Fe Se Se Fe Se Se Fe Se Se Fe Se Se Fe Se Se Fe Se Se Fe Se Se Fe Se Se Fe Se Se Fe Se Se Fe Se Se Fe Se Se Fe Se Se Fe Se Se Fe Se Se Fe Se Se Fe Se Se Fe Se Se Fe Se Se Fe Se Se Fe Se Se Fe Se Se Fe Se Se Fe Se Se Fe Se Se Fe Se Se Fe Se Se Fe Se Se Fe Se Se Fe Se Se Fe Se Se Fe Se Se Fe Se Se Fe Se Se Fe Se Se Fe Se Se Fe Se Se Fe Se Se Fe Se Se Fe Se Se Fe Se Se Fe Se Se Fe Se Se Fe Se Se Fe Se Se Fe Se Se Fe Se Se Fe Se Se Fe Se Se Fe Se Se Fe Se Se Fe Se Se Fe Se Se Fe Se Se Fe Se Sb Sb Pd Pd Sb Sb Sb Sb Pd Pd Sb Sb Sb Sb Pd Pd Sb Sb Sb Sb Pd Pd Sb Sb Sb Sb Pd Pd Sb Sb Sb Sb Pd Pd Sb Sb Sb Sb Pd Pd Sb Sb Sb Sb Pd Pd Sb Sb Sb Sb Pd Pd Sb Sb Sb Sb Pd Pd Sb Sb Sb Sb Pd Pd Sb Sb Sb Sb Pd Pd Sb Sb", "substrate_atoms": 192, "positions_from_the_learned_potential_A": [[-10.72, 3.74, 7.03], [-8.93, 2.48, 7.93], [-10.72, 1.02, 8.5], [-8.93, 3.42, 9.94], [-10.72, -0.01, 10.69], [-8.93, 1.37, 11.44], [-10.71, 3.75, 12.81], [-8.93, 2.39, 13.56], [-10.71, 1.02, 14.31], [-8.93, 3.4, 15.68], [-10.71, -0.0, 16.43], [-8.93, 1.37, 17.18], [-10.71, 3.75, 18.55], [-8.93, 2.39, 19.3], [-10.71, 1.02, 20.05], [-8.93, 3.4, 21.42], [-10.71, -0.0, 22.17], [-8.93, 1.37, 22.92], [-10.71, 3.76, 24.32], [-8.93, 2.39, 25.08], [-10.71, 1.03, 25.84], [-8.91, 3.43, 27.24], [-10.68, 0.05, 27.96], [-8.82, 1.37, 28.7], [-10.72, -1.03, 7.03], [-8.93, -2.29, 7.93], [-10.72, 5.79, 8.5], [-8.93, -1.35, 9.94], [-10.72, 4.76, 10.69], [-8.93, 6.14, 11.44], [-10.71, -1.02, 12.81], [-8.93, -2.39, 13.56], [-10.71, 5.79, 14.31], [-8.93, -1.37, 15.68], [-10.71, 4.77, 16.43], [-8.93, 6.14, 17.18], [-10.71, -1.02, 18.55], [-8.93, -2.39, 19.3], [-10.71, 5.79, 20.05], [-8.93, -1.37, 21.42], [-10.71, 4.77, 22.17], [-8.93, 6.14, 22.92], [-10.71, -1.01, 24.32], [-8.93, -2.39, 25.1], [-10.72, 5.78, 25.85], [-8.92, -1.37, 27.29], [-10.79, 4.74, 27.99], [-8.95, 5.99, 28.77], [-7.14, 3.74, 7.03], [-5.36, 2.48, 7.93], [-7.14, 1.02, 8.5], [-5.36, 3.42, 9.94], [-7.14, -0.01, 10.69], [-5.36, 1.37, 11.44], [-7.14, 3.75, 12.81], [-5.36, 2.39, 13.56], [-7.14, 1.02, 14.31], [-5.36, 3.4, 15.68], [-7.14, 0.0, 16.43], [-5.36, 1.37, 17.18], [-7.14, 3.75, 18.55], [-5.36, 2.39, 19.3], [-7.14, 1.02, 20.05], [-5.36, 3.4, 21.42], [-7.14, 0.0, 22.17], [-5.36, 1.37, 22.92], [-7.15, 3.76, 24.31], [-5.37, 2.38, 25.04], [-7.14, 1.01, 25.83], [-5.34, 3.4, 27.2], [-7.08, -0.03, 27.96], [-5.24, 1.29, 28.73], [-7.14, -1.03, 7.03], [-5.36, 7.25, 7.93], [-7.14, 5.79, 8.5], [-5.36, -1.35, 9.94], [-7.14, 4.76, 10.69], [-5.36, 6.14, 11.44], [-7.14, -1.02, 12.81], [-5.36, 7.16, 13.56], [-7.14, 5.79, 14.31], [-5.36, -1.37, 15.68], [-7.14, 4.77, 16.43], [-5.36, 6.14, 17.18], [-7.14, -1.02, 18.55], [-5.36, 7.16, 19.3], [-7.14, 5.79, 20.05], [-5.36, -1.37, 21.42], [-7.14, 4.77, 22.17], [-5.36, 6.14, 22.92], [-7.16, -1.01, 24.31], [-5.36, 7.16, 25.03], [-7.14, 5.8, 25.82], [-5.32, -1.32, 27.12], [-7.1, 4.82, 27.89], [-5.2, 6.14, 28.59], [-3.57, 3.74, 7.03], [-1.79, 2.48, 7.93], [-3.57, 1.02, 8.5], [-1.79, 3.42, 9.94], [-3.57, -0.01, 10.69], [-1.79, 1.37, 11.44], [-3.57, 3.75, 12.81], [-1.79, 2.39, 13.56], [-3.57, 1.02, 14.31], [-1.79, 3.4, 15.68], [-3.57, 0.0, 16.43], [-1.79, 1.37, 17.18], [-3.57, 3.75, 18.55], [-1.79, 2.39, 19.3], [-3.57, 1.02, 20.05], [-1.79, 3.4, 21.42], [-3.57, 0.0, 22.17], [-1.79, 1.37, 22.92], [-3.58, 3.75, 24.26], [-1.78, 2.38, 24.99], [-3.57, 1.03, 25.72], [-1.78, 3.42, 27.07], [-3.57, 0.07, 27.73], [-1.85, 1.37, 28.48], [-3.57, -1.03, 7.03], [-1.79, 7.25, 7.93], [-3.57, 5.79, 8.5], [-1.79, 8.19, 9.94], [-3.57, 4.76, 10.69], [-1.79, 6.14, 11.44], [-3.57, -1.02, 12.81], [-1.79, 7.16, 13.56], [-3.57, 5.79, 14.31], [-1.79, 8.17, 15.68], [-3.57, 4.77, 16.43], [-1.79, 6.14, 17.18], [-3.57, -1.02, 18.55], [-1.79, 7.16, 19.3], [-3.57, 5.79, 20.05], [-1.79, 8.17, 21.42], [-3.57, 4.77, 22.17], [-1.79, 6.14, 22.92], [-3.57, -1.03, 24.27], [-1.78, 7.15, 25.03], [-3.56, 5.79, 25.74], [-1.79, 8.18, 27.18], [-3.54, 4.79, 27.73], [-1.79, 6.01, 28.66], [-0.0, 3.74, 7.03], [-12.5, -2.29, 7.93], [-0.0, 1.02, 8.5], [-12.5, -1.35, 9.94], [-0.0, 9.53, 10.69], [-12.5, -3.4, 11.44], [0.0, 3.75, 12.81], [-12.5, -2.39, 13.56], [0.0, 1.02, 14.31], [-12.5, -1.37, 15.68], [0.0, 0.0, 16.43], [-12.5, -3.4, 17.18], [0.0, 3.75, 18.55], [-12.5, -2.39, 19.3], [0.0, 1.02, 20.05], [-12.5, -1.37, 21.42], [0.0, 0.0, 22.17], [-12.5, -3.4, 22.92], [-14.27, -1.02, 24.27], [-12.48, -2.39, 25.05], [-14.27, -3.75, 25.76], [-12.47, -1.36, 27.22], [-0.04, 0.06, 27.87], [-12.6, -3.37, 28.73], [-0.0, 8.51, 7.03], [-12.5, 2.48, 7.93], [-0.0, 5.79, 8.5], [-12.5, 3.42, 9.94], [-0.0, 4.76, 10.69], [-12.5, 1.37, 11.44], [0.0, 8.52, 12.81], [-12.5, 2.39, 13.56], [0.0, 5.79, 14.31], [-12.5, 3.4, 15.68], [0.0, 4.77, 16.43], [-12.5, 1.37, 17.18], [0.0, 8.52, 18.55], [-12.5, 2.39, 19.3], [0.0, 5.79, 20.05], [-12.5, 3.4, 21.42], [0.0, 4.77, 22.17], [-12.5, 1.37, 22.92], [-14.28, 3.76, 24.29], [-12.5, 2.39, 25.06], [-14.28, 1.03, 25.77], [-12.56, 3.41, 27.22], [-0.01, 4.79, 27.76], [-12.62, 1.26, 28.7], [-13.26, 0.02, 40.97], [-2.34, 6.19, 40.97], [-10.88, 3.84, 40.16], [-1.39, 8.57, 40.15], [-13.27, 2.72, 39.87], [-9.8, 1.43, 39.88], [-12.75, -0.49, 38.08], [-1.84, 5.67, 38.08], [-13.8, -2.89, 37.34], [-13.73, 1.95, 37.34], [-0.64, 9.09, 36.65], [-11.4, 3.08, 36.65], [-13.83, 0.71, 34.91], [-3.04, 6.72, 34.88], [-11.4, 4.36, 34.28], [-1.91, -0.46, 34.14], [-13.75, 3.19, 33.47], [-10.3, 1.95, 33.55], [-12.77, -0.35, 31.92], [-1.93, 5.91, 31.6], [-13.71, -2.78, 31.19], [-13.46, 2.1, 31.04], [-0.37, 9.12, 30.4], [-11.15, 3.53, 30.3], [-8.5, 4.79, 40.97], [-11.86, -3.35, 40.97], [-6.12, -0.93, 40.16], [-10.92, -0.97, 40.15], [-8.51, -2.05, 39.87], [-5.04, 6.2, 39.88], [-7.99, 4.28, 38.08], [-11.36, 5.67, 38.08], [-9.04, 1.88, 37.34], [-8.97, -2.82, 37.34], [-10.17, -0.45, 36.65], [-6.64, -1.69, 36.65], [-9.04, 5.49, 34.95], [-12.55, -2.79, 34.97], [-6.65, -0.4, 34.29], [-11.42, -0.43, 34.27], [-9.01, -1.54, 33.57], [-5.54, 6.77, 33.5], [-8.12, 4.43, 31.9], [-11.36, -3.76, 32.0], [-9.15, 2.0, 31.15], [-9.03, -2.64, 31.13], [-10.34, -0.44, 30.46], [-6.87, -1.25, 30.3], [-3.74, 0.02, 40.97], [-7.1, 1.42, 40.97], [-1.35, 3.84, 40.16], [-6.16, 3.8, 40.15], [-3.75, 2.72, 39.87], [-0.28, 1.43, 39.88], [-3.23, -0.49, 38.08], [-6.6, 0.9, 38.08], [-4.28, 6.65, 37.34], [-4.21, 1.95, 37.34], [-5.41, 4.32, 36.65], [-1.88, 3.08, 36.65], [-4.25, 0.69, 34.92], [-7.8, 1.99, 34.96], [-1.9, 4.36, 34.15], [-6.68, 4.36, 34.25], [-4.28, 3.22, 33.55], [-0.78, 1.93, 33.53], [-3.13, -0.45, 31.61], [-6.78, 0.98, 32.0], [-4.61, 6.88, 31.03], [-4.42, 1.98, 31.16], [-5.56, 4.35, 30.7], [-1.93, 3.0, 30.82]], "relaxed_positions_A": [[-10.72, 3.74, 7.03], [-8.93, 2.48, 7.93], [-10.72, 1.02, 8.5], [-8.93, 3.42, 9.94], [-10.72, -0.01, 10.69], [-8.93, 1.37, 11.44], [-10.71, 3.75, 12.81], [-8.93, 2.39, 13.56], [-10.71, 1.02, 14.31], [-8.93, 3.4, 15.68], [-10.71, 0.0, 16.43], [-8.93, 1.37, 17.18], [-10.71, 3.75, 18.55], [-8.93, 2.39, 19.3], [-10.71, 1.02, 20.05], [-8.93, 3.4, 21.42], [-10.71, 0.0, 22.17], [-8.93, 1.37, 22.92], [-10.71, 3.76, 24.32], [-8.93, 2.39, 25.07], [-10.71, 1.04, 25.83], [-8.92, 3.43, 27.22], [-10.67, 0.04, 27.95], [-8.8, 1.36, 28.7], [-10.72, -1.03, 7.03], [-8.93, -2.29, 7.93], [-10.72, 5.79, 8.5], [-8.93, -1.35, 9.94], [-10.72, 4.76, 10.69], [-8.93, 6.14, 11.44], [-10.71, -1.02, 12.81], [-8.93, -2.39, 13.56], [-10.71, 5.79, 14.31], [-8.93, -1.37, 15.68], [-10.71, 4.77, 16.43], [-8.93, 6.14, 17.18], [-10.71, -1.02, 18.55], [-8.93, -2.39, 19.3], [-10.71, 5.79, 20.05], [-8.93, -1.37, 21.42], [-10.71, 4.77, 22.17], [-8.93, 6.14, 22.92], [-10.71, -1.01, 24.32], [-8.93, -2.39, 25.09], [-10.72, 5.78, 25.84], [-8.92, -1.37, 27.26], [-10.78, 4.71, 27.97], [-8.98, 6.0, 28.76], [-7.14, 3.74, 7.03], [-5.36, 2.48, 7.93], [-7.14, 1.02, 8.5], [-5.36, 3.42, 9.94], [-7.14, -0.01, 10.69], [-5.36, 1.37, 11.44], [-7.14, 3.75, 12.81], [-5.36, 2.39, 13.56], [-7.14, 1.02, 14.31], [-5.36, 3.4, 15.68], [-7.14, 0.0, 16.43], [-5.36, 1.37, 17.18], [-7.14, 3.75, 18.55], [-5.36, 2.39, 19.3], [-7.14, 1.02, 20.05], [-5.36, 3.4, 21.42], [-7.14, 0.0, 22.17], [-5.36, 1.37, 22.92], [-7.15, 3.75, 24.3], [-5.37, 2.38, 25.05], [-7.14, 1.02, 25.83], [-5.35, 3.42, 27.16], [-7.07, -0.05, 27.96], [-5.24, 1.29, 28.73], [-7.14, -1.03, 7.03], [-5.36, 7.25, 7.93], [-7.14, 5.79, 8.5], [-5.36, -1.35, 9.94], [-7.14, 4.76, 10.69], [-5.36, 6.14, 11.44], [-7.14, -1.02, 12.81], [-5.36, 7.16, 13.56], [-7.14, 5.79, 14.31], [-5.36, -1.37, 15.68], [-7.14, 4.77, 16.43], [-5.36, 6.14, 17.18], [-7.14, -1.02, 18.55], [-5.36, 7.16, 19.3], [-7.14, 5.79, 20.05], [-5.36, -1.37, 21.42], [-7.14, 4.77, 22.17], [-5.36, 6.14, 22.92], [-7.15, -1.01, 24.3], [-5.36, 7.16, 25.03], [-7.15, 5.81, 25.81], [-5.31, -1.32, 27.1], [-7.11, 4.81, 27.88], [-5.21, 6.18, 28.58], [-3.57, 3.74, 7.03], [-1.79, 2.48, 7.93], [-3.57, 1.02, 8.5], [-1.79, 3.42, 9.94], [-3.57, -0.01, 10.69], [-1.79, 1.37, 11.44], [-3.57, 3.75, 12.81], [-1.79, 2.39, 13.56], [-3.57, 1.02, 14.31], [-1.79, 3.4, 15.68], [-3.57, 0.0, 16.43], [-1.79, 1.37, 17.18], [-3.57, 3.75, 18.55], [-1.79, 2.39, 19.3], [-3.57, 1.02, 20.05], [-1.79, 3.4, 21.42], [-3.57, 0.0, 22.17], [-1.79, 1.37, 22.92], [-3.58, 3.74, 24.27], [-1.78, 2.38, 25.0], [-3.57, 1.04, 25.74], [-1.79, 3.43, 27.08], [-3.57, 0.05, 27.75], [-1.84, 1.35, 28.53], [-3.57, -1.03, 7.03], [-1.79, 7.25, 7.93], [-3.57, 5.79, 8.5], [-1.79, 8.19, 9.94], [-3.57, 4.76, 10.69], [-1.79, 6.14, 11.44], [-3.57, -1.02, 12.81], [-1.79, 7.16, 13.56], [-3.57, 5.79, 14.31], [-1.79, 8.17, 15.68], [-3.57, 4.77, 16.43], [-1.79, 6.14, 17.18], [-3.57, -1.02, 18.55], [-1.79, 7.16, 19.3], [-3.57, 5.79, 20.05], [-1.79, 8.17, 21.42], [-3.57, 4.77, 22.17], [-1.79, 6.14, 22.92], [-3.57, -1.02, 24.27], [-1.78, 7.15, 25.04], [-3.56, 5.8, 25.75], [-1.79, 8.19, 27.17], [-3.55, 4.78, 27.76], [-1.8, 6.0, 28.69], [-0.0, 3.74, 7.03], [-12.5, -2.29, 7.93], [-0.0, 1.02, 8.5], [-12.5, -1.35, 9.94], [-0.0, 9.53, 10.69], [-12.5, -3.4, 11.44], [0.0, 3.75, 12.81], [-12.5, -2.39, 13.56], [0.0, 1.02, 14.31], [-12.5, -1.37, 15.68], [0.0, 0.0, 16.43], [-12.5, -3.4, 17.18], [0.0, 3.75, 18.55], [-12.5, -2.39, 19.3], [0.0, 1.02, 20.05], [-12.5, -1.37, 21.42], [0.0, 0.0, 22.17], [-12.5, -3.4, 22.92], [-14.27, -1.02, 24.28], [-12.49, -2.39, 25.05], [-14.28, -3.74, 25.77], [-12.47, -1.36, 27.2], [-0.03, 0.06, 27.86], [-12.61, -3.36, 28.73], [-0.0, 8.51, 7.03], [-12.5, 2.48, 7.93], [-0.0, 5.79, 8.5], [-12.5, 3.42, 9.94], [-0.0, 4.76, 10.69], [-12.5, 1.37, 11.44], [0.0, 8.52, 12.81], [-12.5, 2.39, 13.56], [0.0, 5.79, 14.31], [-12.5, 3.4, 15.68], [0.0, 4.77, 16.43], [-12.5, 1.37, 17.18], [0.0, 8.52, 18.55], [-12.5, 2.39, 19.3], [0.0, 5.79, 20.05], [-12.5, 3.4, 21.42], [0.0, 4.77, 22.17], [-12.5, 1.37, 22.92], [-14.28, 3.75, 24.29], [-12.5, 2.39, 25.06], [-14.28, 1.02, 25.78], [-12.58, 3.42, 27.2], [-0.01, 4.76, 27.79], [-12.61, 1.27, 28.7], [-13.24, 0.02, 41.0], [-2.32, 6.19, 41.01], [-10.86, 3.84, 40.19], [-1.38, 8.57, 40.18], [-13.26, 2.72, 39.9], [-9.79, 1.43, 39.91], [-12.74, -0.49, 38.11], [-1.82, 5.67, 38.11], [-13.79, -2.89, 37.37], [-13.72, 1.95, 37.37], [-0.63, 9.09, 36.68], [-11.39, 3.08, 36.68], [-13.85, 0.75, 34.93], [-3.05, 6.75, 34.87], [-11.42, 4.38, 34.29], [-1.92, -0.43, 34.16], [-13.76, 3.23, 33.49], [-10.31, 1.98, 33.54], [-12.74, -0.35, 31.94], [-1.94, 5.93, 31.62], [-13.72, -2.76, 31.24], [-13.49, 2.11, 31.06], [-0.36, 9.15, 30.43], [-11.14, 3.51, 30.27], [-8.48, 4.79, 41.0], [-11.85, -3.35, 41.01], [-6.1, -0.93, 40.19], [-10.9, -0.97, 40.18], [-8.49, -2.05, 39.9], [-5.02, 6.2, 39.91], [-7.98, 4.28, 38.11], [-11.35, 5.67, 38.11], [-9.02, 1.88, 37.37], [-8.96, -2.82, 37.37], [-10.15, -0.45, 36.68], [-6.62, -1.69, 36.68], [-9.05, 5.53, 34.95], [-12.58, -2.77, 34.98], [-6.67, -0.38, 34.3], [-11.43, -0.41, 34.29], [-9.04, -1.52, 33.55], [-5.56, 6.8, 33.51], [-8.08, 4.42, 31.9], [-11.36, -3.79, 31.98], [-9.16, 2.0, 31.15], [-9.04, -2.63, 31.13], [-10.35, -0.44, 30.45], [-6.87, -1.27, 30.28], [-3.72, 0.02, 41.0], [-7.08, 1.42, 41.01], [-1.34, 3.84, 40.19], [-6.14, 3.8, 40.18], [-3.73, 2.72, 39.9], [-0.26, 1.43, 39.91], [-3.21, -0.49, 38.11], [-6.59, 0.9, 38.11], [-4.26, 6.65, 37.37], [-4.19, 1.95, 37.37], [-5.39, 4.32, 36.68], [-1.86, 3.08, 36.68], [-4.28, 0.72, 34.94], [-7.84, 2.01, 34.98], [-1.91, 4.38, 34.16], [-6.69, 4.37, 34.27], [-4.31, 3.23, 33.56], [-0.81, 1.96, 33.56], [-3.13, -0.43, 31.63], [-6.76, 0.97, 31.98], [-4.6, 6.89, 31.04], [-4.42, 2.03, 31.15], [-5.55, 4.37, 30.66], [-1.9, 3.02, 30.85]], "largest_force_eV_per_A": 0.069}, "notes_on_the_results": {"warnings": ["Alone, the slab of FeSe₂ has states deep in its gap, as a face that isn't fully reconstructed does. Its bare levels, the dipole and the work may therefore be far from a real surface's, and so may the line-up where the crystals hardly bond.", "The comparison with measurements had no search of the whole zone, and took every spin–orbit shift from r²SCAN, so it doesn't test how the edges of FeSe₂ are found here."]}, "run_times": ["structure search with the learned potential PET-MAD and D3 (264 atoms): 399 s on 16 vCPUs (AMD EPYC).", "r²SCAN+rVV10 potentials and edges of a bulk crystal in our DFT code (6 atoms): 6 s on 16 vCPUs (AMD EPYC).", "HSE06 band edges of a bulk crystal in our DFT code (6 atoms): 12 s on 16 vCPUs (AMD EPYC).", "r²SCAN+rVV10 relaxation of a slab in our DFT code, 3 runs (72 to 264 atoms): 133 to 1,775 s each on 16 vCPUs (AMD EPYC).", "r²SCAN+rVV10 single point of a slab in our DFT code (264 atoms): 500 s on 60 vCPUs (Intel Xeon).", "r²SCAN+rVV10 single point of a slab in our DFT code, 2 runs (72 to 192 atoms): 73 to 279 s each on 16 vCPUs (AMD EPYC).", "HSE06 band edges of FeSe₂, at listed points and over the zone, in our DFT code (6 atoms): 11 s on 16 vCPUs (AMD EPYC)."]}